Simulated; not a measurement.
{"series": "Selective deposition: RuO₄ [ruthenium tetroxide] on a layer of hexyne [3-hexyne] on each surface", "what_changes": "the surface", "about": "These values are gathered from the members' own records, and the series may have further members that aren't given here. A pair of members is compared in the methods that have both. The methods disagree on it if two put it in opposite orders, each by more than any stated margin, and it's otherwise too close to tell if one is within that margin. Signs are counted likewise. A percentage is null where the mean size is within the margin. Agreement between methods doesn't show that they're right.", "quantities": [{"quantity": "the whole precursor's adsorption energy on the full layer, in eV", "methods_and_checks": ["Plane-wave PAW DFT on slabs in the DFT code. Learned potentials proposed the structures, r²SCAN+rVV10 converged them, and any other method is a single point on those. Energies have no zero-point terms. Each member has the fastest of its searched reactions, by transition-state theory at 250 °C and 10 Pa, so the sort can change along the series. A product can fall back until its by-product leaves, or until a further step uses it up, which is assumed to take a second. An H atom that splits off an arriving molecule on a metal is assumed not to return. The layer is one packing in a small periodic cell, on an ideal slab, and a missing molecule repeats in every cell. A real layer has a range of gaps, and boundaries and dirt, and can spread aside to make room. A co-reactant can also change it, as by hydrolysing a silane's remaining ligands. So these numbers don't say whether a real film grows. No barrier in a layer has been checked against a measurement. Forty cases on layers were searched again, from another seed and with twice the effort. In r²SCAN+rVV10, 76 bound states moved by 0.06 eV on average (5% of the binding), and three were lower by 0.2 to 0.9 eV. 126 reactions' tops moved by 0.15 eV (13% of their mean distance from the gas's level): 12 were lower by 0.2 to 1.3 eV, and 14 higher by 0.2 to 1.0. So the fastest rate at 250 °C moved over a hundredfold on 17 of 75 faces. Both searches share their potentials and their rules for sites, and can miss the same path. These are calculated steps on ideal slabs, and no forecast of whether or where a film grows, even where the methods agree. A rule that we built on such steps called 22 of 50 published cases of selective deposition rightly (44%), where always saying “no selectivity” gets 25."], "members": [{"member": "bare Cu(111)", "r²SCAN+rVV10": -3.48, "rev-vdW-DF2": -2.53, "optB88-vdW": -2.81}, {"member": "bare Ru(0001)", "note": "It's held by a transfer of charge, with no bond, and so this depends on its coverage.", "r²SCAN+rVV10": -1.07, "rev-vdW-DF2": -0.9, "optB88-vdW": -1.08}, {"member": "bare TiN(100)", "r²SCAN+rVV10": -4.76, "rev-vdW-DF2": -3.7, "optB88-vdW": -4.1}], "agreement": {"margin": 0.1, "all methods": {"on_each_member's_sign": {"agree": 3, "disagree": 0}, "on_each_pair's_order": {"agree": 3, "disagree": 0}}, "rev-vdW-DF2 against r²SCAN+rVV10": {"on_each_member's_sign": {"agree": 3, "disagree": 0}, "on_each_pair's_order": {"agree": 3, "disagree": 0}, "mean_difference": 0.727, "mean_absolute_difference_as_percent_of_the_mean_size": 23.4, "mean_absolute_difference_in_changes_between_members_as_percent_of_their_mean_size": 24.1}, "optB88-vdW against r²SCAN+rVV10": {"on_each_member's_sign": {"agree": 3, "disagree": 0}, "on_each_pair's_order": {"agree": 3, "disagree": 0}, "mean_difference": 0.44, "mean_absolute_difference_as_percent_of_the_mean_size": 14.4, "mean_absolute_difference_in_changes_between_members_as_percent_of_their_mean_size": 18.4}}}, {"quantity": "the energy of the fastest reaction's top on the full layer, from the reactants, in eV", "methods_and_checks": ["Plane-wave PAW DFT on slabs in the DFT code. Learned potentials proposed the structures, r²SCAN+rVV10 converged them, and any other method is a single point on those. Energies have no zero-point terms. Each member has the fastest of its searched reactions, by transition-state theory at 250 °C and 10 Pa, so the sort can change along the series. A product can fall back until its by-product leaves, or until a further step uses it up, which is assumed to take a second. An H atom that splits off an arriving molecule on a metal is assumed not to return. The layer is one packing in a small periodic cell, on an ideal slab, and a missing molecule repeats in every cell. A real layer has a range of gaps, and boundaries and dirt, and can spread aside to make room. A co-reactant can also change it, as by hydrolysing a silane's remaining ligands. So these numbers don't say whether a real film grows. No barrier in a layer has been checked against a measurement. Forty cases on layers were searched again, from another seed and with twice the effort. In r²SCAN+rVV10, 76 bound states moved by 0.06 eV on average (5% of the binding), and three were lower by 0.2 to 0.9 eV. 126 reactions' tops moved by 0.15 eV (13% of their mean distance from the gas's level): 12 were lower by 0.2 to 1.3 eV, and 14 higher by 0.2 to 1.0. So the fastest rate at 250 °C moved over a hundredfold on 17 of 75 faces. Both searches share their potentials and their rules for sites, and can miss the same path. These are calculated steps on ideal slabs, and no forecast of whether or where a film grows, even where the methods agree. A rule that we built on such steps called 22 of 50 published cases of selective deposition rightly (44%), where always saying “no selectivity” gets 25."], "members": [{"member": "bare Cu(111)", "note": "RuO₄ → RuO₃* + O*. Somewhere on its path inhibitors have moved across the face, with no barrier calculated for that.", "r²SCAN+rVV10": -2.97, "rev-vdW-DF2": -1.97, "optB88-vdW": -2.19}, {"member": "bare Ru(0001)", "note": "RuO₄ → RuO₃* + O*. Its top is a constrained structure, and no saddle.", "r²SCAN+rVV10": -1.0, "rev-vdW-DF2": -0.58, "optB88-vdW": -0.83}, {"member": "bare TiN(100)", "note": "RuO₄ → its products* (Ru–O parted). It's taken to have no barrier, which DFT didn't test. Somewhere on its path other bonds changed too, or an inhibitor was pushed up."}], "agreement": {"margin": 0.1, "all methods": {"on_each_member's_sign": {"agree": 2, "disagree": 0}, "on_each_pair's_order": {"agree": 1, "disagree": 0}}, "rev-vdW-DF2 against r²SCAN+rVV10": {"on_each_member's_sign": {"agree": 2, "disagree": 0}, "on_each_pair's_order": {"agree": 1, "disagree": 0}, "mean_difference": 0.71, "mean_absolute_difference_as_percent_of_the_mean_size": 35.8, "mean_absolute_difference_in_changes_between_members_as_percent_of_their_mean_size": 29.4}, "optB88-vdW against r²SCAN+rVV10": {"on_each_member's_sign": {"agree": 2, "disagree": 0}, "on_each_pair's_order": {"agree": 1, "disagree": 0}, "mean_difference": 0.475, "mean_absolute_difference_as_percent_of_the_mean_size": 23.9, "mean_absolute_difference_in_changes_between_members_as_percent_of_their_mean_size": 31.0}}}, {"quantity": "the whole precursor's adsorption energy on the layer with one molecule missing, in eV", "methods_and_checks": ["Plane-wave PAW DFT on slabs in the DFT code. Learned potentials proposed the structures, r²SCAN+rVV10 converged them, and any other method is a single point on those. Energies have no zero-point terms. Each member has the fastest of its searched reactions, by transition-state theory at 250 °C and 10 Pa, so the sort can change along the series. A product can fall back until its by-product leaves, or until a further step uses it up, which is assumed to take a second. An H atom that splits off an arriving molecule on a metal is assumed not to return. The layer is one packing in a small periodic cell, on an ideal slab, and a missing molecule repeats in every cell. A real layer has a range of gaps, and boundaries and dirt, and can spread aside to make room. A co-reactant can also change it, as by hydrolysing a silane's remaining ligands. So these numbers don't say whether a real film grows. No barrier in a layer has been checked against a measurement. Forty cases on layers were searched again, from another seed and with twice the effort. In r²SCAN+rVV10, 76 bound states moved by 0.06 eV on average (5% of the binding), and three were lower by 0.2 to 0.9 eV. 126 reactions' tops moved by 0.15 eV (13% of their mean distance from the gas's level): 12 were lower by 0.2 to 1.3 eV, and 14 higher by 0.2 to 1.0. So the fastest rate at 250 °C moved over a hundredfold on 17 of 75 faces. Both searches share their potentials and their rules for sites, and can miss the same path. These are calculated steps on ideal slabs, and no forecast of whether or where a film grows, even where the methods agree. A rule that we built on such steps called 22 of 50 published cases of selective deposition rightly (44%), where always saying “no selectivity” gets 25."], "members": [{"member": "bare Cu(111)", "r²SCAN+rVV10": -3.48, "rev-vdW-DF2": -2.44, "optB88-vdW": -2.64}, {"member": "bare Ru(0001)", "r²SCAN+rVV10": -4.02, "rev-vdW-DF2": -3.26, "optB88-vdW": -3.44}, {"member": "bare TiN(100)", "note": "No sound bound state of the whole precursor was found, but a pose reacted as DFT relaxed it."}], "agreement": {"margin": 0.1, "all methods": {"on_each_member's_sign": {"agree": 2, "disagree": 0}, "on_each_pair's_order": {"agree": 1, "disagree": 0}}, "rev-vdW-DF2 against r²SCAN+rVV10": {"on_each_member's_sign": {"agree": 2, "disagree": 0}, "on_each_pair's_order": {"agree": 1, "disagree": 0}, "mean_difference": 0.9, "mean_absolute_difference_as_percent_of_the_mean_size": 24.0, "mean_absolute_difference_in_changes_between_members_as_percent_of_their_mean_size": 51.9}, "optB88-vdW against r²SCAN+rVV10": {"on_each_member's_sign": {"agree": 2, "disagree": 0}, "on_each_pair's_order": {"agree": 1, "disagree": 0}, "mean_difference": 0.71, "mean_absolute_difference_as_percent_of_the_mean_size": 18.9, "mean_absolute_difference_in_changes_between_members_as_percent_of_their_mean_size": 48.1}}}, {"quantity": "the energy of the fastest reaction's top on the layer with one molecule missing, from the reactants, in eV", "methods_and_checks": ["Plane-wave PAW DFT on slabs in the DFT code. Learned potentials proposed the structures, r²SCAN+rVV10 converged them, and any other method is a single point on those. Energies have no zero-point terms. Each member has the fastest of its searched reactions, by transition-state theory at 250 °C and 10 Pa, so the sort can change along the series. A product can fall back until its by-product leaves, or until a further step uses it up, which is assumed to take a second. An H atom that splits off an arriving molecule on a metal is assumed not to return. The layer is one packing in a small periodic cell, on an ideal slab, and a missing molecule repeats in every cell. A real layer has a range of gaps, and boundaries and dirt, and can spread aside to make room. A co-reactant can also change it, as by hydrolysing a silane's remaining ligands. So these numbers don't say whether a real film grows. No barrier in a layer has been checked against a measurement. Forty cases on layers were searched again, from another seed and with twice the effort. In r²SCAN+rVV10, 76 bound states moved by 0.06 eV on average (5% of the binding), and three were lower by 0.2 to 0.9 eV. 126 reactions' tops moved by 0.15 eV (13% of their mean distance from the gas's level): 12 were lower by 0.2 to 1.3 eV, and 14 higher by 0.2 to 1.0. So the fastest rate at 250 °C moved over a hundredfold on 17 of 75 faces. Both searches share their potentials and their rules for sites, and can miss the same path. These are calculated steps on ideal slabs, and no forecast of whether or where a film grows, even where the methods agree. A rule that we built on such steps called 22 of 50 published cases of selective deposition rightly (44%), where always saying “no selectivity” gets 25."], "members": [{"member": "bare Cu(111)", "note": "RuO₄ → RuO₃* + O*.", "r²SCAN+rVV10": -3.47, "rev-vdW-DF2": -2.36, "optB88-vdW": -2.54}, {"member": "bare Ru(0001)", "note": "RuO₄ → RuO₃* + O*, where the product has changes beyond this equation (1 more O parted from the Ru). Its top is a constrained structure, and no saddle. Somewhere on its path other bonds changed too, or an inhibitor was pushed up.", "r²SCAN+rVV10": -3.9, "rev-vdW-DF2": -2.93, "optB88-vdW": -3.03}, {"member": "bare TiN(100)", "note": "RuO₄ → RuO₃* + O*. No top was located. Somewhere on its path other bonds changed too, or an inhibitor was pushed up."}], "agreement": {"margin": 0.1, "all methods": {"on_each_member's_sign": {"agree": 2, "disagree": 0}, "on_each_pair's_order": {"agree": 1, "disagree": 0}}, "rev-vdW-DF2 against r²SCAN+rVV10": {"on_each_member's_sign": {"agree": 2, "disagree": 0}, "on_each_pair's_order": {"agree": 1, "disagree": 0}, "mean_difference": 1.04, "mean_absolute_difference_as_percent_of_the_mean_size": 28.2, "mean_absolute_difference_in_changes_between_members_as_percent_of_their_mean_size": 32.6}, "optB88-vdW against r²SCAN+rVV10": {"on_each_member's_sign": {"agree": 2, "disagree": 0}, "on_each_pair's_order": {"agree": 1, "disagree": 0}, "mean_difference": 0.9, "mean_absolute_difference_as_percent_of_the_mean_size": 24.4, "mean_absolute_difference_in_changes_between_members_as_percent_of_their_mean_size": 14.0}}}]}